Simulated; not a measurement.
{"material": "Pca2₁ ZrO₂(100) on I4/mmm Rb₂CaH₄(001)", "family": "junctions of semiconductors and insulators", "design": {"substrate": "Rb2CaH4", "film": "ZrO2 Pca2_1", "fit": 1}, "method": "One abrupt interface between two stoichiometric slabs in vacuum, at 0 K, with the film strained to the substrate. Indices are on the axes of each space group's standard setting. Each crystal was relaxed beforehand in r²SCAN+rVV10 in VASP. The learned potential PET-MAD ranked its faces and endings, and with D3 chose the arrangement, and but for magnetic metals and some other magnets set the film's thinning and inner displacements and each slab's far face, which DFT holds as they are. r²SCAN+rVV10 in our DFT code (PAW, 480 eV, dipole correction) relaxed up to 6 Å on each side of the interface, and the same atoms of each slab alone, for up to three pairs of endings. The values are those of the pair with the highest work of separation less the cost of its two cuts, which is the potential's less what the bare slabs gain in DFT. Band edges are those of the unstrained bulk crystals in HSE06, plus any spin–orbit shift from r²SCAN in VASP, lined up by the atoms' potentials in each slab's middle, and followed to the interface along any field there.", "check_against_measurements": {"summary": "The valence offsets were compared with published measurements on 103 pairs, whatever face was measured, and the conduction offsets on 40, many of them derived from measured gaps. They were 0.91 and 0.93 eV off (root mean square). Half of the valence offsets were within 0.38 eV, but 19 missed by over 1 eV, and the worst by 3.9 eV. Sorted afterwards, those with a face that is said to be made neutral by a partly filled plane, or with a warning of a field, did no better than predicting no change, and those with a gap of over 6 eV were about 1.2 eV off. The work and the dipole are unchecked. About a fifth of the library was added after this comparison: most of its magnets, ordered alloys and semimetals, every crystal of over 24 atoms, and those with Pr, Nd or a noble gas.", "properties": {"valence offset": {"bar": "missed, with a mean error in a change of 0.92 eV, against a bar of 0.35 and 1.76 for predicting no change", "least_change_taken_as_resolved": "0.95 eV"}, "conduction offset": {"bar": "missed, with a mean error in a change of 0.70 eV, against a bar of 0.35 and 1.42 for predicting no change", "least_change_taken_as_resolved": "0.95 eV"}}}, "known_limit": "Our DFT code often warns that a k-mesh, which is shifted off Γ, lacks the crystal's symmetry. For 107 bulk crystals with that warning, the HSE06 gaps were within 0.1 eV of VASP's. Its effect on the slabs is untested.", "warnings": ["Nothing tests how far the two crystals would react in time, or whether this interface could be grown. Other faces, endings or oxygen contents can give very different values."], "caution": "Some of these results are doubtful; see the notes after them.", "substrate": {"formula": "Rb2CaH4", "space_group": "I4/mmm", "lattice_lengths_A": [4.459, 4.459, 14.713], "face": "(001)", "cells_in_the_ending": 1, "outer_planes_before_relaxing": "RbH, CaH₂ at 2.3 Å", "on_the_relaxed_bare_face": "each element's outermost atom lies at a depth of 0.0 Å for H, 0.1 Å for Rb and 2.3 Å for Ca", "hse06_gap_eV": 4.43, "r2scan_rvv10_gap_without_spin_orbit_coupling_eV": 3.72, "spin_orbit_coupling_included": true, "bare_ionisation_energy_eV": 4.65, "bare_electron_affinity_eV": 0.23}, "film": {"formula": "ZrO2", "space_group": "Pca2_1", "lattice_lengths_A": [5.272, 5.064, 5.085], "face": "(100)", "cells_in_the_ending": 1, "outer_planes_before_relaxing": "O, O at 0.5 Å, Zr at 1.1 Å, Zr at 1.4 Å (the cut goes through a plane of O₂, and leaves it partly filled, with O)", "on_the_relaxed_bare_face": "each element's outermost atom lies at a depth of 0.0 Å for O and 0.9 Å for Zr", "note": "The lattice lengths are the unstrained crystal's, and the bare levels the strained film's.", "hse06_gap_eV": 5.5, "r2scan_rvv10_gap_without_spin_orbit_coupling_eV": 4.39, "spin_orbit_coupling_included": true, "bare_ionisation_energy_eV": 8.48, "bare_electron_affinity_eV": 2.98}, "fit": "4 cells of ZrO₂(100) on 5 of Rb₂CaH₄(001), with [001] along [2-10], in 99.4 Å² and 273 atoms; the film is strained by −1.6% and −2.0% in the plane and +1.4% along its normal", "values": {"valence_offset_eV": -1.28, "conduction_offset_eV": -0.21, "work_of_separation_J_per_m2": 0.53, "shortest_distance_across_A": 1.97, "interface_dipole_eV": 2.55, "alignment": "staggered (type II), with the lower conduction edge in ZrO₂ and the higher valence edge in Rb₂CaH₄"}, "standard_errors": {}, "definitions": {"valence_offset_eV": "The film's valence edge less the substrate's.", "conduction_offset_eV": "The film's conduction edge less the substrate's.", "work_of_separation_J_per_m2": "The energy to part the interface into two relaxed slabs, with the film still strained.", "shortest_distance_across_A": "The shortest distance between an atom of the substrate and one of the film.", "interface_dipole_eV": "How far joining raises the film's levels against the substrate's, from where a common vacuum level puts them."}, "search": ["the learned potential PET-MAD, with D3's dispersion, relaxed 32 placings, and has a work of separation of 0.49 J/m² for this one", "Rb₂CaH₄ ends, before relaxing and in one cell of its face, in RbH, CaH₂ at 2.3 Å", "ZrO₂ ends, before relaxing and in one cell of its face, in O, O at 0.5 Å, Zr at 1.1 Å, Zr at 1.4 Å (the cut goes through a plane of O₂, and leaves it partly filled, with O)"], "other_endings": [], "bonding": "shortest distance across 1.97 Å (Zr–H, the film's atom first); contacts within 1.17 times their covalent radii and 0.7 Å of both atoms' shortest: Zr–H 2.0 per nm² at 1.97–2.09 Å, O–Rb 9.1 per nm² at 2.78–3.25 Å, Zr–Rb 1.0 per nm² at 3.67 Å", "structure": {"cell_A": [[4.459, 8.918, 0.0], [-8.918, 4.459, 0.0], [0.0, 0.0, 53.76]], "symbols": "H Rb Ca H H Rb H H Rb Ca H H Rb H H Rb Ca H H Rb H H Rb Ca H H Rb H H Rb Ca H H Rb H H Rb Ca H H Rb H H Rb Ca H H Rb H H Rb Ca H H Rb H H Rb Ca H H Rb H H Rb Ca H H Rb H H Rb Ca H H Rb H H Rb Ca H H Rb H H Rb Ca H H Rb H H Rb Ca H H Rb H H Rb Ca H H Rb H O O Zr Zr O O O O Zr Zr O O O O Zr Zr O O O O Zr Zr O O O O Zr Zr O O O O Zr Zr O O O O Zr Zr O O O O Zr Zr O O O O Zr Zr O O O O Zr Zr O O O O Zr Zr O O O O Zr Zr O O O O Zr Zr O O O O Zr Zr O O O O Zr Zr O O O O Zr Zr O O O O Zr Zr O O O O Zr Zr O O O O Zr Zr O O O O Zr Zr O O O O Zr Zr O O O O Zr Zr O O O O Zr Zr O O O O Zr Zr O O O O Zr Zr O O O O Zr Zr O O O O Zr Zr O O O O Zr Zr O O", "substrate_atoms": 105, "positions_from_the_learned_potential_A": [[-4.46, 4.45, 6.81], [-2.23, 6.68, 6.91], [-0.0, 8.92, 9.11], [-2.23, 8.92, 9.12], [0.0, 6.69, 9.13], [-2.23, 6.69, 11.28], [-0.0, 8.92, 11.4], [-2.23, 6.69, 14.16], [-4.46, 4.46, 14.28], [-2.23, 6.69, 16.46], [-0.0, 6.69, 16.46], [-2.23, 8.92, 16.46], [-0.0, 8.92, 18.64], [-2.23, 6.69, 18.76], [-4.46, 4.46, 21.51], [-2.23, 6.69, 21.64], [-4.49, 4.46, 23.87], [-2.24, 4.47, 23.72], [-4.43, 6.72, 23.82], [-2.04, 6.6, 26.22], [0.09, 8.78, 26.0], [-4.46, 8.91, 6.81], [-2.23, 11.14, 6.91], [-4.46, 4.46, 9.11], [-6.69, 4.46, 9.12], [-4.46, 2.23, 9.13], [-2.23, 11.15, 11.28], [-4.46, 4.46, 11.4], [-2.23, 11.15, 14.16], [-4.46, 8.92, 14.28], [-2.23, 11.15, 16.46], [-0.0, 11.15, 16.46], [-6.69, 4.46, 16.46], [-4.46, 4.46, 18.64], [-2.23, 11.15, 18.76], [-4.46, 8.92, 21.51], [-2.23, 11.15, 21.64], [-4.44, 8.9, 23.75], [-2.26, 8.92, 23.75], [-4.46, 11.1, 23.86], [-2.27, 11.34, 26.28], [-4.57, 4.27, 26.08], [-4.46, 13.37, 6.81], [-6.69, 6.68, 6.91], [-4.46, 8.92, 9.11], [2.23, 4.46, 9.12], [-4.46, 6.69, 9.13], [-6.69, 6.69, 11.28], [-4.46, 8.92, 11.4], [-6.69, 6.69, 14.16], [-8.92, 4.46, 14.28], [-6.69, 6.69, 16.46], [-4.46, 6.69, 16.46], [2.23, 4.46, 16.46], [-4.46, 8.92, 18.64], [-6.69, 6.69, 18.76], [-8.92, 4.46, 21.51], [-6.69, 6.69, 21.64], [-0.01, 0.01, 23.8], [-6.71, 4.44, 23.64], [0.01, 2.24, 23.72], [-7.16, 6.73, 26.38], [-3.9, 8.98, 27.22], [0.0, 4.45, 6.81], [2.23, 6.68, 6.91], [-0.0, 0.0, 9.11], [2.23, 8.92, 9.12], [-4.46, 11.15, 9.13], [2.23, 6.69, 11.28], [4.46, 8.92, 11.4], [2.23, 6.69, 14.16], [0.0, 4.46, 14.28], [2.23, 6.69, 16.46], [-4.46, 11.15, 16.46], [2.23, 8.92, 16.46], [4.46, 8.92, 18.64], [2.23, 6.69, 18.76], [0.0, 4.46, 21.51], [2.23, 6.69, 21.64], [0.01, 4.48, 23.79], [-6.64, 8.94, 23.76], [0.0, 6.7, 23.59], [2.24, 6.8, 26.02], [4.35, 8.96, 25.99], [0.0, 8.91, 6.81], [-2.23, 2.22, 6.91], [-0.0, 4.46, 9.11], [-2.23, 4.46, 9.12], [0.0, 2.23, 9.13], [-2.23, 2.23, 11.28], [-0.0, 4.46, 11.4], [-2.23, 2.23, 14.16], [0.0, 8.92, 14.28], [-2.23, 2.23, 16.46], [-0.0, 2.23, 16.46], [-2.23, 4.46, 16.46], [-0.0, 4.46, 18.64], [-2.23, 2.23, 18.76], [0.0, 8.92, 21.51], [-2.23, 2.23, 21.64], [-0.02, 8.91, 23.81], [2.22, 8.88, 23.63], [-4.44, 2.23, 23.66], [-2.36, 2.14, 26.09], [0.12, 4.61, 25.96], [-5.3, 3.2, 46.95], [-4.32, 10.86, 46.76], [4.1, 8.22, 45.98], [-3.65, 9.24, 45.79], [-7.52, 3.86, 45.1], [2.57, 7.59, 44.82], [-0.76, 0.89, 44.31], [-4.19, 10.46, 43.95], [-2.49, 11.52, 43.34], [2.94, 6.0, 43.03], [-3.66, 12.89, 42.46], [-2.17, 9.96, 42.0], [-5.52, 3.28, 41.71], [-4.82, 10.63, 41.2], [4.06, 8.26, 40.68], [-3.58, 9.29, 40.34], [-3.04, 12.52, 39.82], [2.66, 7.56, 39.26], [-0.69, 0.88, 39.08], [-4.15, 10.29, 38.53], [-2.46, 11.52, 38.01], [2.95, 6.03, 37.66], [-3.71, 12.86, 37.14], [-2.18, 9.98, 36.58], [-5.52, 3.29, 36.41], [-4.82, 10.63, 35.85], [4.06, 8.26, 35.33], [-3.58, 9.29, 34.99], [-3.04, 12.52, 34.47], [2.65, 7.54, 33.94], [-0.71, 0.86, 33.66], [-4.14, 10.31, 33.15], [-2.47, 11.5, 32.68], [-5.94, 10.4, 32.29], [-3.55, 12.86, 31.68], [-1.89, 10.03, 31.45], [-5.35, 3.33, 30.8], [-4.58, 10.63, 30.34], [-4.67, 12.58, 29.83], [-3.94, 9.12, 29.23], [-7.42, 4.14, 28.85], [2.54, 7.72, 28.7], [-3.07, 7.66, 46.95], [-6.55, 6.4, 46.76], [1.87, 3.76, 45.98], [-5.88, 4.78, 45.79], [-5.3, 8.32, 45.1], [0.34, 3.13, 44.82], [1.47, 5.35, 44.31], [-6.42, 6.0, 43.95], [-4.72, 7.06, 43.34], [0.71, 1.54, 43.03], [-5.89, 8.43, 42.46], [-4.39, 5.5, 42.0], [-3.29, 7.74, 41.71], [-7.05, 6.17, 41.2], [1.83, 3.8, 40.68], [-5.81, 4.83, 40.34], [-5.27, 8.06, 39.82], [0.43, 3.11, 39.26], [1.54, 5.33, 39.08], [-6.38, 5.83, 38.53], [-4.69, 7.06, 38.01], [0.72, 1.57, 37.66], [-5.94, 8.4, 37.14], [-4.41, 5.52, 36.58], [-3.29, 7.75, 36.41], [-7.05, 6.17, 35.85], [1.83, 3.8, 35.33], [-5.81, 4.83, 34.99], [-5.27, 8.06, 34.47], [0.42, 3.09, 33.95], [1.53, 5.33, 33.65], [-6.39, 5.88, 33.19], [-4.75, 7.08, 32.65], [0.72, 1.5, 32.33], [-5.87, 8.43, 31.66], [-4.32, 5.58, 31.33], [-3.19, 7.87, 30.67], [-6.91, 6.26, 30.54], [1.5, 3.65, 29.9], [-5.71, 4.96, 29.67], [-5.9, 8.59, 28.75], [-0.07, 2.98, 28.76], [-0.84, 0.97, 46.95], [0.14, 8.63, 46.76], [-0.36, 10.45, 45.98], [0.81, 7.01, 45.79], [-3.07, 1.63, 45.1], [-1.89, 9.82, 44.82], [-5.22, 3.12, 44.31], [0.27, 8.23, 43.95], [1.97, 9.29, 43.34], [-1.52, 8.23, 43.03], [0.8, 10.66, 42.46], [2.29, 7.73, 42.0], [-1.06, 1.05, 41.71], [-0.36, 8.4, 41.2], [-0.4, 10.49, 40.68], [0.88, 7.06, 40.34], [1.42, 10.29, 39.82], [-1.8, 9.79, 39.26], [-5.15, 3.1, 39.08], [0.31, 8.06, 38.53], [2.0, 9.29, 38.01], [-1.51, 8.26, 37.66], [0.75, 10.63, 37.14], [2.28, 7.75, 36.58], [-1.06, 1.06, 36.41], [-0.36, 8.4, 35.85], [-0.4, 10.49, 35.33], [0.88, 7.06, 34.99], [1.42, 10.29, 34.47], [-1.82, 9.79, 33.99], [-5.13, 3.1, 33.64], [0.31, 8.15, 33.19], [1.99, 9.24, 32.62], [-1.5, 8.28, 32.33], [-3.31, 1.88, 31.6], [2.39, 7.63, 31.33], [-0.95, 0.88, 30.86], [-0.07, 8.57, 30.56], [-0.54, 10.4, 29.85], [0.93, 7.12, 29.71], [-3.3, 1.94, 28.81], [-2.12, 9.97, 28.74], [1.38, 5.43, 46.95], [-2.09, 4.17, 46.76], [-2.59, 5.99, 45.98], [-1.42, 2.55, 45.79], [-0.84, 6.09, 45.1], [-4.11, 5.36, 44.82], [-2.99, 7.58, 44.31], [-1.96, 3.77, 43.95], [-0.26, 4.83, 43.34], [-3.75, 3.77, 43.03], [-1.43, 6.21, 42.46], [0.06, 3.27, 42.0], [1.17, 5.51, 41.71], [-2.59, 3.94, 41.2], [-2.63, 6.03, 40.68], [-1.35, 2.6, 40.34], [-0.81, 5.83, 39.82], [-4.03, 5.33, 39.26], [-2.92, 7.56, 39.08], [-1.92, 3.6, 38.53], [-0.23, 4.83, 38.01], [-3.74, 3.8, 37.66], [-1.48, 6.17, 37.14], [0.05, 3.29, 36.58], [1.17, 5.52, 36.41], [-2.59, 3.94, 35.85], [-2.63, 6.03, 35.33], [-1.35, 2.6, 34.99], [-0.81, 5.83, 34.47], [-4.06, 5.35, 33.94], [-2.95, 7.58, 33.63], [-1.94, 3.72, 33.24], [-0.27, 4.83, 32.66], [-3.71, 3.84, 32.31], [-1.36, 6.29, 31.73], [-0.01, 3.19, 31.42], [1.12, 5.46, 30.88], [-2.41, 4.16, 30.55], [-2.51, 6.07, 29.91], [-1.68, 2.48, 29.85], [-0.82, 6.43, 28.87], [-4.15, 5.83, 28.72]], "relaxed_positions_A": [[-4.46, 4.45, 6.81], [-2.23, 6.68, 6.91], [-0.0, 8.92, 9.11], [-2.23, 8.92, 9.12], [0.0, 6.69, 9.13], [-2.23, 6.69, 11.28], [0.0, 8.92, 11.4], [-2.23, 6.69, 14.16], [-4.46, 4.46, 14.28], [-2.23, 6.69, 16.46], [0.0, 6.69, 16.46], [-2.23, 8.92, 16.46], [0.0, 8.92, 18.64], [-2.23, 6.69, 18.76], [-4.46, 4.46, 21.51], [-2.23, 6.69, 21.64], [-4.46, 4.49, 23.74], [-2.27, 4.47, 23.86], [-4.45, 6.68, 24.08], [-1.91, 6.83, 26.24], [0.14, 8.8, 26.04], [-4.46, 8.91, 6.81], [-2.23, 11.14, 6.91], [-4.46, 4.46, 9.11], [-6.69, 4.46, 9.12], [-4.46, 2.23, 9.13], [-2.23, 11.15, 11.28], [-4.46, 4.46, 11.4], [-2.23, 11.15, 14.16], [-4.46, 8.92, 14.28], [-2.23, 11.15, 16.46], [0.0, 11.15, 16.46], [-6.69, 4.46, 16.46], [-4.46, 4.46, 18.64], [-2.23, 11.15, 18.76], [-4.46, 8.92, 21.51], [-2.23, 11.15, 21.64], [-4.43, 8.9, 23.83], [-2.24, 8.91, 23.83], [-4.44, 11.1, 23.87], [-2.37, 11.31, 26.3], [-5.16, 4.51, 27.6], [-4.46, 13.37, 6.81], [-6.69, 6.68, 6.91], [-4.46, 8.92, 9.11], [2.23, 4.46, 9.12], [-4.46, 6.69, 9.13], [-6.69, 6.69, 11.28], [-4.46, 8.92, 11.4], [-6.69, 6.69, 14.16], [-8.92, 4.46, 14.28], [-6.69, 6.69, 16.46], [-4.46, 6.69, 16.46], [2.23, 4.46, 16.46], [-4.46, 8.92, 18.64], [-6.69, 6.69, 18.76], [-8.92, 4.46, 21.51], [-6.69, 6.69, 21.64], [0.01, -0.0, 23.79], [-6.65, 4.48, 23.84], [0.01, 2.24, 23.75], [-7.07, 6.81, 26.28], [-4.17, 9.09, 26.91], [0.0, 4.45, 6.81], [2.23, 6.68, 6.91], [-0.0, 0.0, 9.11], [2.23, 8.92, 9.12], [-4.46, 11.15, 9.13], [2.23, 6.69, 11.28], [4.46, 8.92, 11.4], [2.23, 6.69, 14.16], [0.0, 4.46, 14.28], [2.23, 6.69, 16.46], [-4.46, 11.15, 16.46], [2.23, 8.92, 16.46], [4.46, 8.92, 18.64], [2.23, 6.69, 18.76], [0.0, 4.46, 21.51], [2.23, 6.69, 21.64], [-0.01, 4.48, 23.8], [-6.64, 8.88, 23.85], [-0.01, 6.71, 23.66], [2.26, 6.66, 26.03], [4.43, 8.94, 26.0], [0.0, 8.91, 6.81], [-2.23, 2.22, 6.91], [-0.0, 4.46, 9.11], [-2.23, 4.46, 9.12], [0.0, 2.23, 9.13], [-2.23, 2.23, 11.28], [0.0, 4.46, 11.4], [-2.23, 2.23, 14.16], [0.0, 8.92, 14.28], [-2.23, 2.23, 16.46], [0.0, 2.23, 16.46], [-2.23, 4.46, 16.46], [0.0, 4.46, 18.64], [-2.23, 2.23, 18.76], [0.0, 8.92, 21.51], [-2.23, 2.23, 21.64], [0.01, 8.94, 23.83], [2.24, 8.94, 23.69], [-4.47, 2.29, 23.95], [-2.15, 1.97, 26.12], [0.07, 4.61, 25.97], [-5.26, 3.2, 46.8], [-4.28, 10.86, 46.61], [4.14, 8.22, 45.83], [-3.61, 9.24, 45.65], [-7.48, 3.86, 44.95], [2.61, 7.59, 44.67], [-0.72, 0.89, 44.16], [-4.15, 10.46, 43.8], [-2.45, 11.52, 43.19], [2.98, 6.0, 42.88], [-3.62, 12.9, 42.31], [-2.12, 9.96, 41.85], [-5.48, 3.28, 41.56], [-4.78, 10.63, 41.05], [4.1, 8.26, 40.53], [-3.54, 9.29, 40.19], [-3.0, 12.52, 39.67], [2.7, 7.57, 39.11], [-0.65, 0.88, 38.94], [-4.11, 10.29, 38.38], [-2.42, 11.52, 37.86], [2.99, 6.03, 37.51], [-3.67, 12.86, 36.99], [-2.14, 9.98, 36.44], [-5.48, 3.29, 36.26], [-4.78, 10.63, 35.7], [4.1, 8.26, 35.18], [-3.54, 9.29, 34.84], [-3.0, 12.52, 34.32], [2.7, 7.55, 33.82], [-0.66, 0.87, 33.52], [-4.1, 10.26, 33.0], [-2.42, 11.51, 32.53], [-5.89, 10.28, 32.09], [-3.58, 12.81, 31.58], [-1.85, 10.03, 31.34], [-5.35, 3.29, 30.62], [-4.64, 10.45, 30.2], [-4.69, 12.42, 29.75], [-4.15, 8.79, 28.98], [-7.4, 3.88, 28.84], [2.54, 7.72, 28.58], [-3.03, 7.66, 46.8], [-6.51, 6.4, 46.61], [1.91, 3.77, 45.83], [-5.84, 4.79, 45.65], [-5.25, 8.32, 44.95], [0.38, 3.13, 44.67], [1.51, 5.35, 44.16], [-6.38, 6.01, 43.8], [-4.68, 7.07, 43.19], [0.75, 1.54, 42.88], [-5.85, 8.44, 42.31], [-4.35, 5.51, 41.85], [-3.25, 7.74, 41.56], [-7.01, 6.17, 41.05], [1.87, 3.8, 40.53], [-5.77, 4.83, 40.19], [-5.23, 8.06, 39.67], [0.47, 3.11, 39.11], [1.58, 5.34, 38.94], [-6.34, 5.84, 38.38], [-4.65, 7.06, 37.86], [0.76, 1.57, 37.51], [-5.9, 8.4, 36.99], [-4.37, 5.52, 36.44], [-3.25, 7.75, 36.26], [-7.01, 6.17, 35.7], [1.87, 3.8, 35.18], [-5.77, 4.83, 34.84], [-5.23, 8.06, 34.32], [0.46, 3.09, 33.81], [1.59, 5.32, 33.53], [-6.36, 5.83, 33.0], [-4.65, 7.08, 32.47], [0.76, 1.47, 32.14], [-5.92, 8.3, 31.5], [-4.37, 5.55, 31.12], [-3.2, 7.88, 30.88], [-7.02, 6.2, 30.21], [1.3, 3.6, 29.68], [-5.73, 4.88, 29.45], [-6.17, 8.71, 28.53], [-0.25, 2.89, 28.59], [-0.8, 0.97, 46.8], [0.18, 8.63, 46.61], [-0.32, 10.45, 45.83], [0.85, 7.02, 45.65], [-3.03, 1.63, 44.95], [-1.84, 9.82, 44.67], [-5.18, 3.12, 44.16], [0.31, 8.23, 43.8], [2.01, 9.29, 43.19], [-1.48, 8.23, 42.88], [0.84, 10.67, 42.31], [2.33, 7.73, 41.85], [-1.02, 1.05, 41.56], [-0.32, 8.4, 41.05], [-0.36, 10.49, 40.53], [0.92, 7.06, 40.19], [1.46, 10.29, 39.67], [-1.76, 9.8, 39.11], [-5.11, 3.11, 38.94], [0.35, 8.07, 38.38], [2.04, 9.29, 37.86], [-1.47, 8.26, 37.51], [0.79, 10.63, 36.99], [2.32, 7.75, 36.44], [-1.02, 1.06, 36.26], [-0.32, 8.4, 35.7], [-0.36, 10.49, 35.18], [0.92, 7.06, 34.84], [1.46, 10.29, 34.32], [-1.78, 9.8, 33.85], [-5.08, 3.1, 33.5], [0.36, 8.13, 33.06], [2.05, 9.2, 32.48], [-1.49, 8.28, 32.24], [-3.24, 1.89, 31.48], [2.41, 7.55, 31.21], [-0.96, 0.81, 30.72], [-0.07, 8.55, 30.44], [-0.71, 10.3, 29.64], [0.96, 7.09, 29.61], [-3.42, 1.82, 28.68], [-2.25, 9.6, 28.62], [1.43, 5.43, 46.8], [-2.05, 4.17, 46.61], [-2.55, 6.0, 45.83], [-1.38, 2.56, 45.65], [-0.8, 6.09, 44.95], [-4.07, 5.36, 44.67], [-2.95, 7.58, 44.16], [-1.92, 3.78, 43.8], [-0.22, 4.84, 43.19], [-3.71, 3.77, 42.88], [-1.39, 6.21, 42.31], [0.1, 3.28, 41.85], [1.21, 5.51, 41.56], [-2.55, 3.94, 41.05], [-2.59, 6.03, 40.53], [-1.31, 2.6, 40.19], [-0.77, 5.83, 39.67], [-3.99, 5.34, 39.11], [-2.88, 7.57, 38.94], [-1.88, 3.61, 38.38], [-0.19, 4.83, 37.86], [-3.7, 3.8, 37.51], [-1.44, 6.17, 36.99], [0.09, 3.29, 36.44], [1.21, 5.52, 36.26], [-2.55, 3.94, 35.7], [-2.59, 6.03, 35.18], [-1.31, 2.6, 34.84], [-0.77, 5.83, 34.32], [-4.02, 5.36, 33.78], [-2.87, 7.57, 33.6], [-1.93, 3.74, 33.08], [-0.21, 4.8, 32.54], [-3.7, 3.83, 32.12], [-1.34, 6.26, 31.65], [-0.08, 3.15, 31.27], [1.1, 5.41, 30.78], [-2.52, 4.18, 30.24], [-2.46, 6.16, 29.88], [-1.82, 2.37, 29.74], [-0.76, 6.38, 28.8], [-4.02, 6.71, 28.68]], "largest_force_eV_per_A": 0.058}, "notes_on_the_results": {"warnings": ["ZrO₂'s bare levels, and so the dipole, are those of its partly filled plane, and may be far from a real surface's. So may the line-up, where the crystals hardly bond.", "The joined cell has rearranged, moving an atom of H in Rb₂CaH₄ by 1.6 Å and an atom of O in ZrO₂ by 1.4 Å, and another search could end elsewhere.", "The crystals have begun to react or mix, and the values include that. These atoms have lost at least half of their shortest bonds to their own crystal, and are bonded to the other: 2 H of Rb₂CaH₄ (from Ca to Zr)."]}, "run_times": ["structure search with the learned potential PET-MAD and D3 (273 atoms): 645 s on 16 vCPUs (AMD EPYC).", "r²SCAN+rVV10 potentials and edges of a bulk crystal in our DFT code, 2 runs (7 to 12 atoms): 8 to 9 s each on 16 vCPUs (AMD EPYC, Intel Xeon).", "HSE06 band edges of a bulk crystal in our DFT code, 2 runs (7 to 12 atoms): 8 to 9 s each on 16 vCPUs (AMD EPYC, Intel Xeon).", "r²SCAN+rVV10 relaxation of a slab in our DFT code, 3 runs (105 to 273 atoms): 26 to 1,715 s each on 16 vCPUs (AMD EPYC).", "r²SCAN+rVV10 single point of a slab in our DFT code, 3 runs (105 to 273 atoms): 38 to 155 s each on 16 vCPUs (AMD EPYC, Intel Xeon)."]}